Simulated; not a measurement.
{"material": "F-43m TaRuSb(100) on I-42m Cu₂CdSiTe₄(001)", "family": "junctions of semiconductors and insulators", "design": {"substrate": "Cu2CdSiTe4", "film": "TaRuSb", "fit": 1}, "method": "One abrupt interface between two stoichiometric slabs in vacuum, at 0 K, with the film strained to the substrate. Indices are on the axes of each space group's standard setting. Each crystal was relaxed beforehand in r²SCAN+rVV10 in VASP. The learned potential PET-MAD ranked its faces and endings, and with D3 chose the arrangement, and but for magnetic metals and some other magnets set the film's thinning and inner displacements and each slab's far face, which DFT holds as they are. r²SCAN+rVV10 in our DFT code (PAW, 480 eV, dipole correction) relaxed up to 6 Å on each side of the interface, and the same atoms of each slab alone, for up to three pairs of endings. The values are those of the pair with the highest work of separation less the cost of its two cuts, which is the potential's less what the bare slabs gain in DFT. Band edges are those of the unstrained bulk crystals in HSE06, plus any spin–orbit shift from r²SCAN in VASP, lined up by the atoms' potentials in each slab's middle, and followed to the interface along any field there.", "check_against_measurements": {"summary": "The valence offsets were compared with published measurements on 103 pairs, whatever face was measured, and the conduction offsets on 40, many of them derived from measured gaps. They were 0.91 and 0.93 eV off (root mean square). Half of the valence offsets were within 0.38 eV, but 19 missed by over 1 eV, and the worst by 3.9 eV. Sorted afterwards, those with a face that is said to be made neutral by a partly filled plane, or with a warning of a field, did no better than predicting no change, and those with a gap of over 6 eV were about 1.2 eV off. The work and the dipole are unchecked. About a fifth of the library was added after this comparison: most of its magnets, ordered alloys and semimetals, every crystal of over 24 atoms, and those with Pr, Nd or a noble gas.", "properties": {"valence offset": {"bar": "missed, with a mean error in a change of 0.92 eV, against a bar of 0.35 and 1.76 for predicting no change", "least_change_taken_as_resolved": "0.95 eV"}, "conduction offset": {"bar": "missed, with a mean error in a change of 0.70 eV, against a bar of 0.35 and 1.42 for predicting no change", "least_change_taken_as_resolved": "0.95 eV"}}}, "warnings": ["Nothing tests how far the two crystals would react in time, or whether this interface could be grown. Other faces, endings or oxygen contents can give very different values."], "caution": "Some of these results are doubtful; see the notes after them.", "substrate": {"formula": "Cu2CdSiTe4", "space_group": "I-42m", "lattice_lengths_A": [6.119, 6.119, 11.788], "face": "(001)", "cells_in_the_ending": 1, "outer_planes_before_relaxing": "Cu, Te₂ at 1.4 Å, CdSi at 2.9 Å (the cut goes through a plane of Cu₂, and leaves it partly filled, with Cu)", "on_the_relaxed_bare_face": "each element's outermost atom lies at a depth of 0.0 Å for Cu, 0.0 Å for Te, 1.6 Å for Cd and 1.7 Å for Si", "hse06_gap_eV": 1.14, "r2scan_rvv10_gap_without_spin_orbit_coupling_eV": 0.75, "spin_orbit_coupling_included": true, "bare_ionisation_energy_eV": 4.86, "bare_electron_affinity_eV": 3.72}, "film": {"formula": "TaRuSb", "space_group": "F-43m", "lattice_lengths_A": [6.141, 6.141, 6.141], "face": "(100)", "cells_in_the_ending": 2, "outer_planes_before_relaxing": "Ru, Ta₂Sb₂ at 1.5 Å", "on_the_relaxed_bare_face": "each element's outermost atom lies at a depth of 0.0 Å for Ru, 1.0 Å for Sb and 1.3 Å for Ta", "note": "The lattice lengths are the unstrained crystal's, and the bare levels the strained film's.", "hse06_gap_eV": 1.25, "r2scan_rvv10_gap_without_spin_orbit_coupling_eV": 0.86, "spin_orbit_coupling_included": true, "bare_ionisation_energy_eV": 4.62, "bare_electron_affinity_eV": 3.37}, "fit": "2 cells of TaRuSb(100) on 1 of Cu₂CdSiTe₄(001), with [001] along [100], in 37.4 Å² and 80 atoms; the film is strained by −0.4% and −0.4% in the plane and +0.4% along its normal", "values": {"valence_offset_eV": 0.09, "conduction_offset_eV": 0.2, "work_of_separation_J_per_m2": 2.11, "shortest_distance_across_A": 2.6, "interface_dipole_eV": -0.14, "alignment": "between types I and II, as the two valence edges are nearly level"}, "standard_errors": {}, "definitions": {"valence_offset_eV": "The film's valence edge less the substrate's.", "conduction_offset_eV": "The film's conduction edge less the substrate's.", "work_of_separation_J_per_m2": "The energy to part the interface into two relaxed slabs, with the film still strained.", "shortest_distance_across_A": "The shortest distance between an atom of the substrate and one of the film.", "interface_dipole_eV": "How far joining raises the film's levels against the substrate's, from where a common vacuum level puts them."}, "search": ["the learned potential PET-MAD, with D3's dispersion, relaxed 32 placings, and has a work of separation of 1.97 J/m² for this one", "Cu₂CdSiTe₄ ends, before relaxing and in one cell of its face, in Cu, Te₂ at 1.4 Å, CdSi at 2.9 Å (the cut goes through a plane of Cu₂, and leaves it partly filled, with Cu)", "TaRuSb(100) is made neutral by a partly filled outer plane, and ends, before relaxing and in 2 cells of its face, in Ru, Ta₂Sb₂ at 1.5 Å"], "other_endings": [], "bonding": "shortest distance across 2.60 Å (Sb–Cu, the film's atom first); contacts within 1.17 times their covalent radii and 0.7 Å of both atoms' shortest: Sb–Cu 5.3 per nm² at 2.60 Å, Ru–Te 5.3 per nm² at 2.67–2.68 Å, Ta–Cu 5.3 per nm² at 2.69 Å, Ta–Te 5.3 per nm² at 2.97 Å", "structure": {"cell_A": [[6.119, 0.0, 0.0], [0.0, 6.119, 0.0], [0.0, 0.0, 60.48]], "symbols": "Cu Te Te Cd Si Te Te Cu Cu Te Te Cd Si Te Te Cu Cu Te Te Cd Si Te Te Cu Cu Te Te Cd Si Te Te Cu Ru Ta Sb Ta Sb Ru Ru Ta Sb Ta Sb Ru Ru Ta Sb Ta Sb Ru Ru Ta Sb Ta Sb Ru Ru Ta Sb Ta Sb Ru Ru Ta Sb Ta Sb Ru Ru Ta Sb Ta Sb Ru Ru Ta Sb Ta Sb Ru", "substrate_atoms": 32, "positions_from_the_learned_potential_A": [[3.05, 0.03, 6.94], [1.2, 4.6, 6.95], [4.94, 1.54, 6.95], [3.05, 3.06, 8.49], [6.12, 0.0, 8.58], [4.69, 4.71, 10.15], [1.42, 1.41, 10.16], [6.12, 3.06, 11.51], [3.06, 6.12, 11.51], [4.46, 1.65, 12.86], [1.65, 4.46, 12.86], [6.12, 6.12, 14.45], [3.06, 3.06, 14.45], [1.65, 1.65, 16.04], [4.46, 4.46, 16.04], [3.06, 6.12, 17.4], [6.12, 3.06, 17.4], [1.4, 4.71, 18.76], [4.71, 1.4, 18.76], [3.06, 3.06, 20.35], [6.12, 6.12, 20.35], [4.71, 4.71, 21.94], [1.4, 1.4, 21.94], [6.12, 3.06, 23.29], [3.06, 6.12, 23.29], [4.44, 1.68, 24.65], [1.69, 4.43, 24.66], [0.0, 6.11, 26.09], [3.06, 3.04, 26.31], [1.62, 1.52, 27.83], [4.53, 4.55, 27.83], [0.02, 3.04, 29.16], [0.03, 3.04, 53.54], [1.46, 4.46, 52.18], [4.43, 4.76, 52.52], [4.72, 1.61, 52.19], [1.75, 1.31, 52.52], [0.03, 6.1, 50.76], [3.09, 3.04, 50.76], [1.57, 1.5, 49.26], [4.63, 1.51, 49.21], [4.61, 4.57, 49.26], [1.56, 4.56, 49.21], [0.03, 3.04, 47.71], [3.09, 6.1, 47.71], [1.56, 4.56, 46.17], [4.62, 4.57, 46.17], [4.62, 1.5, 46.17], [1.56, 1.51, 46.17], [0.03, 6.1, 44.63], [3.09, 3.04, 44.63], [1.56, 1.5, 43.08], [4.62, 1.51, 43.08], [4.62, 4.56, 43.08], [1.56, 4.57, 43.08], [0.03, 3.04, 41.54], [3.09, 6.1, 41.54], [1.56, 4.56, 40.0], [4.62, 4.57, 40.0], [4.62, 1.5, 40.0], [1.56, 1.51, 40.0], [0.03, 6.1, 38.46], [3.09, 3.04, 38.46], [1.56, 1.5, 36.92], [4.62, 1.51, 36.92], [4.62, 4.56, 36.92], [1.56, 4.57, 36.92], [0.03, 3.04, 35.38], [3.09, 6.1, 35.38], [1.56, 4.57, 33.85], [4.62, 4.57, 33.86], [4.62, 1.51, 33.85], [1.56, 1.51, 33.86], [0.03, 6.1, 32.32], [3.09, 3.04, 32.31], [1.56, 1.51, 30.83], [4.68, 1.55, 30.75], [4.6, 4.57, 30.83], [1.48, 4.52, 30.75], [3.08, 6.09, 29.47]], "relaxed_positions_A": [[3.05, 0.03, 6.94], [1.2, 4.6, 6.95], [4.94, 1.54, 6.95], [3.05, 3.06, 8.49], [6.12, 0.0, 8.58], [4.69, 4.71, 10.15], [1.42, 1.41, 10.16], [6.12, 3.06, 11.51], [3.06, 6.12, 11.51], [4.46, 1.65, 12.86], [1.65, 4.46, 12.86], [6.12, 6.12, 14.45], [3.06, 3.06, 14.45], [1.65, 1.65, 16.04], [4.46, 4.46, 16.04], [3.06, 6.12, 17.4], [6.12, 3.06, 17.4], [1.4, 4.71, 18.76], [4.71, 1.4, 18.76], [3.06, 3.06, 20.35], [6.12, 6.12, 20.35], [4.71, 4.71, 21.94], [1.4, 1.4, 21.94], [6.12, 3.06, 23.29], [3.06, 6.12, 23.29], [4.43, 1.67, 24.65], [1.7, 4.43, 24.65], [0.0, 6.11, 26.07], [3.06, 3.05, 26.35], [1.58, 1.5, 27.86], [4.57, 4.58, 27.86], [0.02, 3.04, 29.24], [0.02, 3.05, 53.58], [1.45, 4.47, 52.22], [4.41, 4.77, 52.56], [4.71, 1.61, 52.23], [1.74, 1.32, 52.56], [0.02, 6.1, 50.8], [3.08, 3.04, 50.8], [1.56, 1.5, 49.31], [4.61, 1.52, 49.25], [4.6, 4.58, 49.31], [1.55, 4.57, 49.25], [0.02, 3.04, 47.75], [3.08, 6.1, 47.75], [1.55, 4.57, 46.21], [4.61, 4.57, 46.21], [4.61, 1.51, 46.21], [1.55, 1.51, 46.21], [0.02, 6.1, 44.67], [3.08, 3.04, 44.67], [1.55, 1.51, 43.13], [4.61, 1.51, 43.13], [4.61, 4.57, 43.13], [1.55, 4.57, 43.13], [0.02, 3.04, 41.58], [3.08, 6.1, 41.58], [1.55, 4.57, 40.04], [4.61, 4.57, 40.04], [4.61, 1.51, 40.04], [1.55, 1.51, 40.04], [0.02, 6.1, 38.5], [3.08, 3.04, 38.5], [1.55, 1.51, 36.96], [4.61, 1.51, 36.96], [4.61, 4.57, 36.96], [1.55, 4.57, 36.96], [0.02, 3.04, 35.42], [3.08, 6.1, 35.42], [1.54, 4.57, 33.87], [4.61, 4.57, 33.89], [4.62, 1.52, 33.87], [1.55, 1.51, 33.89], [0.02, 6.1, 32.35], [3.08, 3.04, 32.35], [1.56, 1.51, 30.83], [4.66, 1.55, 30.77], [4.6, 4.58, 30.83], [1.5, 4.53, 30.77], [3.08, 6.1, 29.48]], "largest_force_eV_per_A": 0.018}, "notes_on_the_results": {"known_limit": "Our DFT code often warns that a k-mesh, which is shifted off Γ, lacks the crystal's symmetry. For 107 bulk crystals with that warning, the HSE06 gaps were within 0.1 eV of VASP's. Its effect on the slabs is untested. ", "warnings": ["Cu₂CdSiTe₄'s bare levels, and so the dipole, are those of its partly filled plane, and may be far from a real surface's. So may the line-up, where the crystals hardly bond.", "Alone, the slab of TaRuSb has states deep in its gap, as a face that isn't fully reconstructed does. Its bare levels, the dipole and the work may therefore be far from a real surface's, and so may the line-up where the crystals hardly bond.", "The joined cell has next to no gap in r²SCAN, so the offsets depend on how the states there are filled.", "Alone, the slab of Cu₂CdSiTe₄ has rearranged, moving an atom of Cu by 1.3 Å. Its bare levels are that slab's, and the work is measured against it."]}, "run_times": ["structure search with the learned potential PET-MAD and D3 (80 atoms): 166 s on 16 vCPUs (AMD EPYC).", "r²SCAN+rVV10 potentials and edges of a bulk crystal in our DFT code, 2 runs (3 to 8 atoms): 5 to 8 s each on 16 vCPUs (AMD EPYC).", "HSE06 band edges of a bulk crystal in our DFT code, 2 runs (3 to 8 atoms): 8 to 15 s each on 16 vCPUs (AMD EPYC).", "r²SCAN+rVV10 relaxation of a slab in our DFT code, 3 runs (32 to 80 atoms): 58 to 514 s each on 16 vCPUs (AMD EPYC, Intel Xeon).", "r²SCAN+rVV10 single point of a slab in our DFT code, 3 runs (32 to 80 atoms): 44 to 174 s each on 16 vCPUs (AMD EPYC, Intel Xeon)."]}